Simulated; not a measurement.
{"series": "Paramagnetic pairs with Al on a site of Si in hafnon, HfSiO₄, at the charge +1", "what_changes": "its partner (a small v is a vacancy)", "about": "These values are gathered from the members' own records, and the series may have further members that aren't given here. A pair of members is compared in the methods that have both. The methods disagree on it if two put it in opposite orders, each by more than any stated margin, and it's otherwise too close to tell if one is within that margin. Signs are counted likewise. A percentage is null where the mean size is within the margin. Agreement between methods doesn't show that they're right.", "quantities": [{"quantity": "the principal hyperfine coupling of ¹⁷⁷Hf, for the shell and along the axis where it's largest in HSE06, in MHz", "methods_and_checks": ["These are calculated by DFT in VASP, in HSE06, a dielectric-dependent PBE0, r²SCAN and PBEsol, all at HSE06's static structure, with no spin–orbit coupling. Even in the hybrids, a small isotropic part can be off by tens of per cent or more for that reason, as each record's tests on radicals show. Each cell has one k-point. For the same spin density a coupling goes as 1/S. Against measured couplings, HSE06's median error in size was 7% for nuclei other than transition-metal guests' own, which passed our check, and 39% for those, which missed it: d³ and d⁵ ions were too small, and the d⁷ and d⁸ ions of Co, Ni and Cu too large."], "members": [{"member": "F_O, S = 1/2", "HSE06": -15.5, "DD-PBE0": -15.7, "r²SCAN": -13.7, "PBEsol": -9.73}, {"member": "H_i, S = 1/2", "HSE06": -15.3, "DD-PBE0": -15.5, "r²SCAN": -14.2, "PBEsol": -10.1}, {"member": "N_O, S = 1/2", "note": "never the lowest charge", "HSE06": -16.1, "DD-PBE0": -16.4, "r²SCAN": -17.7, "PBEsol": -13.4}, {"member": "P_Si, S = 1/2", "HSE06": -15.7, "DD-PBE0": -15.9, "r²SCAN": -14.5, "PBEsol": -10.4}, {"member": "Ti_Hf, S = 1", "note": "the PAW file's error in its metal's a is large", "HSE06": -7.83, "DD-PBE0": -7.92, "r²SCAN": -7.28, "PBEsol": -5.33}], "agreement": {"margin": 1.0, "all methods": {"on_each_member's_sign": {"agree": 5, "disagree": 0}, "on_each_pair's_order": {"agree": 4, "disagree": 0, "too_close_to_tell": 6}}, "DD-PBE0 against HSE06": {"on_each_member's_sign": {"agree": 5, "disagree": 0}, "on_each_pair's_order": {"agree": 4, "disagree": 0, "too_close_to_tell": 6}, "mean_difference": -0.198, "mean_absolute_difference_as_percent_of_the_mean_size": 1.4, "mean_absolute_difference_in_changes_between_members_as_percent_of_their_mean_size": 2.5}, "r²SCAN against HSE06": {"on_each_member's_sign": {"agree": 5, "disagree": 0}, "on_each_pair's_order": {"agree": 4, "disagree": 0, "too_close_to_tell": 6}, "mean_difference": 0.61, "mean_absolute_difference_as_percent_of_the_mean_size": 8.9, "mean_absolute_difference_in_changes_between_members_as_percent_of_their_mean_size": 44.0}, "PBEsol against HSE06": {"on_each_member's_sign": {"agree": 5, "disagree": 0}, "on_each_pair's_order": {"agree": 4, "disagree": 0, "too_close_to_tell": 6}, "mean_difference": 4.29, "mean_absolute_difference_as_percent_of_the_mean_size": 30.5, "mean_absolute_difference_in_changes_between_members_as_percent_of_their_mean_size": 54.0}}}, {"quantity": "the principal hyperfine coupling of ¹⁷O, for the shell and along the axis where it's largest in HSE06, in MHz", "methods_and_checks": ["These are calculated by DFT in VASP, in HSE06, a dielectric-dependent PBE0, r²SCAN and PBEsol, all at HSE06's static structure, with no spin–orbit coupling. Even in the hybrids, a small isotropic part can be off by tens of per cent or more for that reason, as each record's tests on radicals show. Each cell has one k-point. For the same spin density a coupling goes as 1/S. Against measured couplings, HSE06's median error in size was 7% for nuclei other than transition-metal guests' own, which passed our check, and 39% for those, which missed it: d³ and d⁵ ions were too small, and the d⁷ and d⁸ ions of Co, Ni and Cu too large."], "members": [{"member": "F_O, S = 1/2", "HSE06": -295.0, "DD-PBE0": -301.0, "r²SCAN": -263.0, "PBEsol": -143.0}, {"member": "H_i, S = 1/2", "HSE06": -298.0, "DD-PBE0": -304.0, "r²SCAN": -286.0, "PBEsol": -155.0}, {"member": "N_O, S = 1/2", "note": "never the lowest charge", "HSE06": -34.2, "DD-PBE0": -34.1, "r²SCAN": -42.0, "PBEsol": -32.0}, {"member": "P_Si, S = 1/2", "HSE06": -299.0, "DD-PBE0": -305.0, "r²SCAN": -288.0, "PBEsol": -161.0}, {"member": "Ti_Hf, S = 1", "note": "the PAW file's error in its metal's a is large", "HSE06": -149.0, "DD-PBE0": -152.0, "r²SCAN": -144.0, "PBEsol": -81.4}], "agreement": {"margin": 1.0, "all methods": {"on_each_member's_sign": {"agree": 5, "disagree": 0}, "on_each_pair's_order": {"agree": 9, "disagree": 0, "too_close_to_tell": 1}}, "DD-PBE0 against HSE06": {"on_each_member's_sign": {"agree": 5, "disagree": 0}, "on_each_pair's_order": {"agree": 9, "disagree": 0, "too_close_to_tell": 1}, "mean_difference": -4.18, "mean_absolute_difference_as_percent_of_the_mean_size": 2.0, "mean_absolute_difference_in_changes_between_members_as_percent_of_their_mean_size": 2.2}, "r²SCAN against HSE06": {"on_each_member's_sign": {"agree": 5, "disagree": 0}, "on_each_pair's_order": {"agree": 9, "disagree": 0, "too_close_to_tell": 1}, "mean_difference": 10.4, "mean_absolute_difference_as_percent_of_the_mean_size": 6.3, "mean_absolute_difference_in_changes_between_members_as_percent_of_their_mean_size": 12.8}, "PBEsol against HSE06": {"on_each_member's_sign": {"agree": 5, "disagree": 0}, "on_each_pair's_order": {"agree": 9, "disagree": 0, "too_close_to_tell": 1}, "mean_difference": 101.0, "mean_absolute_difference_as_percent_of_the_mean_size": 46.8, "mean_absolute_difference_in_changes_between_members_as_percent_of_their_mean_size": 55.3}}}, {"quantity": "the principal hyperfine coupling of ²⁹Si, for the shell and along the axis where it's largest in HSE06, in MHz", "methods_and_checks": ["These are calculated by DFT in VASP, in HSE06, a dielectric-dependent PBE0, r²SCAN and PBEsol, all at HSE06's static structure, with no spin–orbit coupling. Even in the hybrids, a small isotropic part can be off by tens of per cent or more for that reason, as each record's tests on radicals show. Each cell has one k-point. For the same spin density a coupling goes as 1/S. Against measured couplings, HSE06's median error in size was 7% for nuclei other than transition-metal guests' own, which passed our check, and 39% for those, which missed it: d³ and d⁵ ions were too small, and the d⁷ and d⁸ ions of Co, Ni and Cu too large."], "members": [{"member": "F_O, S = 1/2", "HSE06": 2.73, "DD-PBE0": 2.54, "r²SCAN": 4.99, "PBEsol": 4.58}, {"member": "H_i, S = 1/2", "HSE06": 2.65, "DD-PBE0": 2.54, "r²SCAN": 3.59, "PBEsol": 3.39}, {"member": "N_O, S = 1/2", "note": "never the lowest charge", "HSE06": -31.4, "DD-PBE0": -31.5, "r²SCAN": -33.1, "PBEsol": -32.1}, {"member": "P_Si, S = 1/2", "HSE06": 1.96, "DD-PBE0": 1.86, "r²SCAN": 3.38, "PBEsol": 3.56}, {"member": "Ti_Hf, S = 1", "note": "the PAW file's error in its metal's a is large", "HSE06": 7.92, "DD-PBE0": 7.88, "r²SCAN": 8.84, "PBEsol": 7.71}], "agreement": {"margin": 1.0, "all methods": {"on_each_member's_sign": {"agree": 5, "disagree": 0}, "on_each_pair's_order": {"agree": 7, "disagree": 0, "too_close_to_tell": 3}}, "DD-PBE0 against HSE06": {"on_each_member's_sign": {"agree": 5, "disagree": 0}, "on_each_pair's_order": {"agree": 7, "disagree": 0, "too_close_to_tell": 3}, "mean_difference": -0.108, "mean_absolute_difference_as_percent_of_the_mean_size": 1.2, "mean_absolute_difference_in_changes_between_members_as_percent_of_their_mean_size": 0.4}, "r²SCAN against HSE06": {"on_each_member's_sign": {"agree": 5, "disagree": 0}, "on_each_pair's_order": {"agree": 7, "disagree": 0, "too_close_to_tell": 3}, "mean_difference": 0.768, "mean_absolute_difference_as_percent_of_the_mean_size": 15.5, "mean_absolute_difference_in_changes_between_members_as_percent_of_their_mean_size": 10.6}, "PBEsol against HSE06": {"on_each_member's_sign": {"agree": 5, "disagree": 0}, "on_each_pair's_order": {"agree": 7, "disagree": 0, "too_close_to_tell": 3}, "mean_difference": 0.656, "mean_absolute_difference_as_percent_of_the_mean_size": 10.9, "mean_absolute_difference_in_changes_between_members_as_percent_of_their_mean_size": 8.7}}}]}